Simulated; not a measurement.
{"property": "cleavage with guests", "host": "MoSi2", "host_structure": "C11b", "plane": "(0 0 1)", "guest": "As on Si sites", "coverage": "2.44 per nm², which is 1 in 4 of the plane's own cells", "series": ["The cleavage of C11b MoSi2 on (0 0 1), with guests on Si sites, 1 in 4 cells", "The cleavage of C11b MoSi2 on (0 0 1), with As on Si sites"], "definition": "The guests lie in an ordered sheet at the cut. The work of separation is the energy to part the crystal at a cut, per unit area, and so is the sum of the two new faces' energies. The rigid one moves the two sides apart with no atom relaxed, and the traction is its slope with the opening. The relaxed work's change for each guest is the guest's energy on the new face less that in the crystal, which is the segregation energy in Rice and Wang's theory of embrittlement. A negative one weakens the crystal. The number of guests is fixed, as in a fast fracture, and every cell is neutral. The relaxed work takes them from their lowest form in the crystal to their lowest on a face, and the rigid one parts the crystal as it has relaxed around them. The rigid values are those of one cut. The cut one layer further along, or one that leaves the guests on the other half, can be weaker. Other defects of the same atoms in the crystal, such as an interstitial guest beside a vacancy, weren't searched, and may be lower. The z axis is the plane's normal, so a slab's upper face is (0 0 1).", "method": "r²SCAN in VASP 6.6.1 (a patched build), on 36 sites that are 11.7 Å thick, in a cell of 6.40 × 6.40 Å, with about 12.5 Å of vacuum once they're apart. The learned potential PET-MAD ranked the plane's cuts, of which r²SCAN's lowest was taken, and searched the clean faces for a reconstruction in this cell. It then relaxed the guest from the faces' outermost Si sites, and from each sort of Si site in the crystal, in 22 relaxations. r²SCAN relaxed the lowest forms, and every value and structure here is DFT's. In the crystal the plane's lattice and the cell's lean were held, and its height relaxed on the coarser mesh, so the traction at no opening isn't quite zero. The guest was given no moment of its own in its relaxations. In the guest's relaxations, the host's own atoms were given moments only on a face whose clean form has some. Proposed forms in which a layer peels off were left out, since in a metastable crystal they begin another phase. So were clean faces on which the search's heat or hard shakes had put an atom on another element's site, or sunk one metal below another, which takes diffusion. The slab's middle, with 12 of its atoms, was held as in the crystal. The rest was relaxed on 16 k-points, and the energy is on 49 k-points, with Methfessel–Paxton smearing of 0.2 eV and, where its faces differ, a dipole correction. A relaxation had that only if the slab has a gap and its two vacuum levels differ by over 1 eV. The closed cell has the same points in the plane, and its cut was opened by lengthening its third vector, with fewer points along that as it opens, which can move the curve's tail by up to 3% of the work. All values are from plane waves to 600 eV and the PAW datasets Mo_sv_GW, Si and As_d. Stresses were corrected for the basis's Pulay stress. Moments, parallel on each face, were tried on any d elements among the atoms that lose bonds. A magnetic state is given if it's over 4 meV lower, so where moments are just setting in, a traction can be too high by a few per cent of the peak. PBEsol, RPBE and r²SCAN+rVV10 repeated the key energies, and the traction at r²SCAN's peak, as single points on its structures, strained to their own lattices, but for r²SCAN+rVV10, which is on r²SCAN's. The other functionals had the starting moments of r²SCAN's magnetic states, and tried no others. Bader's charges are from critic2. Neighbours are listed out to 3.14 Å, or to 1.22 times the nearest one's distance if that is more, and gaps are those on the k-mesh. There is no spin–orbit coupling, zero-point motion or temperature.", "known_errors": "Values of this sort haven't been checked against measurements. In a few tests, a finer k-mesh, a thicker slab or single points in a second code, our DFT code, moved a guest's change in the relaxed work by about 0.01 eV, or under 1% of its cell's work. A harder search of 9 random cases moved none by over 0.01 eV. Those forms are included, but a face, or a guest on a site, may have a lower one too. The changes in the rigid work and the traction depend far more on the guest's form, and on how it lies to the cut: with N in AlN, two equally low forms give the first as 0.0 and −1.0 eV. ", "change_in_the_relaxed_work_eV_per_guest": {"r2SCAN": -1.65, "PBEsol": -1.54, "RPBE": -1.63, "r2SCAN+rVV10": -1.61}, "agreement_on_that_change": "The methods agree on the sign. They span 0.11 eV, or 7% of their mean size.", "change_in_the_relaxed_work_percent": {"r2SCAN": -13.1, "PBEsol": -11.5, "RPBE": -14.4, "r2SCAN+rVV10": -11.5}, "change_in_the_rigid_work_eV_per_guest": {"r2SCAN": -1.62, "PBEsol": -1.47, "RPBE": -1.54, "r2SCAN+rVV10": -1.57}, "change_in_the_peak_traction_percent": {"r2SCAN": -7.3, "PBEsol": -7.1, "RPBE": -8.6, "r2SCAN+rVV10": -6.9}, "agreement_on_the_traction's_change": "The methods agree on the sign. They span 1.7 percentage points, or 23% of their mean size.", "relaxed_work_of_separation_J_per_m2": {"with_guests": {"r2SCAN": 4.28, "PBEsol": 4.67, "RPBE": 3.72, "r2SCAN+rVV10": 4.85}, "clean": {"r2SCAN": 4.93, "PBEsol": 5.27, "RPBE": 4.35, "r2SCAN+rVV10": 5.48}}, "peak_traction_GPa": {"with_guests": {"r2SCAN": 32.8, "PBEsol": 33.3, "RPBE": 29.4, "r2SCAN+rVV10": 33.8}, "clean": {"r2SCAN": 35.4, "PBEsol": 35.8, "RPBE": 32.2, "r2SCAN+rVV10": 36.3}}, "cut": {"bonds_broken_in_the_cell": "8 Mo–Si of 2.62 Å, 16 Si–Si of 2.63 Å", "outermost_atoms": "4 Si on both faces", "gap_between_its_atomic_planes_ang": 1.33}, "perfect_crystal_r2SCAN": {"space_group": "I4/mmm (139)", "conventional_cell_to_which_the_indices_refer": {"a_ang": 3.202, "c_ang": 7.817}, "atoms": [{"element": "Si", "neighbours_ang": "1 Si at 2.575, 4 Mo at 2.605, 1 Mo at 2.621, 4 Si at 2.628", "bader_charge_e": -0.05}, {"element": "Mo", "neighbours_ang": "8 Si at 2.605, 2 Si at 2.621", "bader_charge_e": 0.09}]}, "guest_in_the_crystal_r2SCAN": {"distance_from_the_cut's_middle_ang": 0.68, "neighbours_ang": "4 Mo at 2.606, 1 Mo at 2.633, 1 Si at 2.643, 4 Si at 2.684", "bader_charge_e": -0.51, "expansion_along_the_normal_ang": 0.02, "starts_on_the_coarser_mesh": [{"start": "one of the search's", "ended": "as the one given"}], "structure": {"cell_ang": [[6.404, 0.0, 0.0], [0.0, 6.404, 0.0], [-1.601, -1.601, 11.744]], "atoms_ang": ["Si 0.035 0.035 0.692", "Mo 1.600 -1.600 1.953", "Si -0.007 -0.007 3.258", "Si 1.601 -1.600 4.582", "Mo 3.202 -3.202 5.864", "Si 1.597 -1.598 7.156", "Si 3.202 -3.202 8.433", "Mo 4.803 -4.803 9.786", "Si 0.035 3.168 0.693", "Mo 1.601 1.601 1.971", "Si -0.007 3.208 3.258", "Si 1.601 1.601 4.583", "Mo 3.202 0.000 5.873", "Si 1.596 1.596 7.156", "Si 3.202 0.000 8.492", "Mo 4.803 -1.601 9.785", "Si 3.202 0.000 11.074", "Si 3.168 0.035 0.693", "Mo 4.804 -1.601 1.965", "Si 3.208 -0.007 3.258", "Si 4.804 -1.600 4.581", "Mo 6.404 -3.202 5.873", "Si 4.807 -1.597 7.156", "Si 6.405 -3.202 8.492", "Mo 8.005 -4.803 9.785", "Si 6.404 -3.202 11.074", "Si 3.168 3.168 0.692", "Mo 4.804 1.600 1.953", "Si 3.208 3.208 3.255", "Si 4.804 1.601 4.582", "Mo 6.404 0.000 5.868", "Si 4.807 1.597 7.156", "Si 6.405 0.000 8.481", "Mo 8.005 -1.601 9.786", "Si 6.404 0.000 11.059", "As 3.201 -3.203 11.075"]}}, "guest_on_a_face_r2SCAN": {"face": "upper", "height_over_the_host's_outermost_atom_ang": 0.24, "neighbours_ang": "4 Mo at 2.671, 1 Si at 2.726, 4 Si at 3.214", "bader_charge_e": -0.36, "work_function_eV": {"upper_face": 4.46, "lower_face": 4.6}, "starts_on_the_coarser_mesh": [{"start": "one of the search's", "ended": "as the one given"}], "structure": {"cell_ang": [[6.404, 0.0, 0.0], [0.0, 6.404, 0.0], [0.0, 0.0, 22.9]], "atoms_ang": ["Si 0.001 -0.001 6.355", "Mo 1.602 -1.602 7.575", "Si 0.001 -0.001 8.845", "Si 1.602 -1.602 10.159", "Mo 3.203 -3.203 11.446", "Si 1.602 -1.602 12.734", "Si 3.203 -3.203 14.046", "Mo 4.793 -4.792 15.329", "Si 0.001 3.201 6.354", "Mo 1.602 1.601 7.575", "Si 0.001 3.201 8.842", "Si 1.602 1.600 10.159", "Mo 3.203 -0.001 11.446", "Si 1.602 1.600 12.734", "Si 3.203 -0.001 14.026", "Mo 4.793 -1.613 15.329", "Si 3.203 -0.001 16.491", "Si 3.203 -0.001 6.354", "Mo 4.804 -1.602 7.575", "Si 3.203 -0.001 8.842", "Si 4.804 -1.602 10.159", "Mo 6.405 -3.203 11.446", "Si 4.804 -1.602 12.734", "Si 6.405 -3.203 14.026", "Mo 8.018 -4.792 15.329", "Si 6.405 -3.203 16.491", "Si 3.203 3.201 6.358", "Mo 4.804 1.601 7.575", "Si 3.203 3.201 8.845", "Si 4.804 1.600 10.159", "Mo 6.405 -0.001 11.446", "Si 4.804 1.600 12.734", "Si 6.405 -0.001 14.046", "Mo 8.018 -1.613 15.329", "Si 6.405 -0.001 16.535", "As 3.203 -3.203 16.771"]}}, "clean_slab_r2SCAN": {"work_function_eV": 4.6, "largest_move_from_the_crystal's_sites_ang": 0.11}, "rigid_opening_with_guests_r2SCAN": {"columns": ["opening_ang", "energy_J_per_m2", "traction_GPa"], "rows": ["0 | 0.0 | -0.01", "0.25 | 0.375 | 25.5", "0.45 | 0.965 | 32.0", "0.56 | 1.323 | 32.8", "0.65 | 1.617 | 32.4", "0.9 | 2.385 | 28.1", "1.4 | 3.448 | 14.9", "2.2 | 4.095 | 4.1", "apart | 4.408 | –"]}, "rigid_opening_clean_r2SCAN": {"columns": ["opening_ang", "energy_J_per_m2", "traction_GPa"], "rows": ["0 | 0.0 | 0.0", "0.25 | 0.401 | 27.4", "0.45 | 1.034 | 34.5", "0.58 | 1.489 | 35.4", "0.65 | 1.736 | 35.1", "0.9 | 2.577 | 31.8", "1.4 | 3.857 | 18.7", "2.2 | 4.687 | 5.09", "apart | 5.039 | –"]}, "run_times": ["r²SCAN relaxation of the crystal, in VASP (3 atoms): 440 s on 16 vCPUs (AMD EPYC).", "a search of cuts and their faces on the learned potential PET-MAD (9 atoms): 59 s on 16 vCPUs (Intel Xeon).", "r²SCAN relaxation of a slab, in VASP (9 atoms): 159 s on 16 vCPUs (Intel Xeon).", "r²SCAN trial of moments, in VASP (9 atoms): 284 s on 16 vCPUs (AMD EPYC).", "r²SCAN relaxation of a slab, from a shake, in VASP (9 atoms): 330 s on 16 vCPUs (AMD EPYC).", "a search of faces in a wider cell on the learned potential PET-MAD (36 atoms): 459 s on 16 vCPUs (AMD EPYC).", "r²SCAN relaxation of a slab, in VASP, 2 runs (36 atoms): 299 to 747 s each on 32 vCPUs (AMD EPYC).", "r²SCAN trial of moments, in VASP (36 atoms): 1,728 s on 32 vCPUs (AMD EPYC).", "r²SCAN relaxation of a slab, from a shake, in VASP (36 atoms): 1,895 s on 32 vCPUs (AMD EPYC).", "a search of a guest's sites on the learned potential PET-MAD (36 atoms): 60 s on 16 vCPUs (Intel Xeon).", "r²SCAN single point of the closed cell, in VASP, 3 runs (36 atoms): 225 to 528 s each on 32 vCPUs (AMD EPYC, Intel Xeon).", "r²SCAN single point of a slab, in VASP, 4 runs (36 atoms): 482 to 5,147 s each on 32 vCPUs (AMD EPYC, Intel Xeon).", "r²SCAN single point of a partly opened cut, in VASP, 14 runs (36 atoms): 454 to 944 s each on 32 vCPUs (AMD EPYC, Intel Xeon).", "PBEsol relaxation of the crystal, in VASP (3 atoms): 74 s on 16 vCPUs (AMD EPYC).", "PBEsol single point of the closed cell, in VASP, 2 runs (36 atoms): 348 to 461 s each on 32 vCPUs (AMD EPYC).", "PBEsol single point of a slab, in VASP, 4 runs (36 atoms): 273 to 526 s each on 32 vCPUs (AMD EPYC).", "PBEsol single point of a partly opened cut, in VASP, 2 runs (36 atoms): 374 to 527 s each on 32 vCPUs (AMD EPYC).", "RPBE relaxation of the crystal, in VASP (3 atoms): 117 s on 16 vCPUs (AMD EPYC).", "RPBE single point of the closed cell, in VASP, 2 runs (36 atoms): 337 to 630 s each on 32 vCPUs (AMD EPYC).", "RPBE single point of a slab, in VASP, 4 runs (36 atoms): 323 to 747 s each on 32 vCPUs (AMD EPYC, Intel Xeon).", "RPBE single point of a partly opened cut, in VASP, 2 runs (36 atoms): 376 to 416 s each on 32 vCPUs (Intel Xeon).", "r²SCAN+rVV10 single point of the closed cell, in VASP, 2 runs (36 atoms): 371 to 413 s each on 32 vCPUs (AMD EPYC).", "r²SCAN+rVV10 single point of a slab, in VASP, 4 runs (36 atoms): 496 to 1,006 s each on 32 vCPUs (AMD EPYC).", "r²SCAN+rVV10 single point of a partly opened cut, in VASP, 2 runs (36 atoms): 854 to 942 s each on 32 vCPUs (AMD EPYC).", "r²SCAN relaxation of the crystal with its guest, in VASP (36 atoms): 375 s on 32 vCPUs (AMD EPYC)."]}